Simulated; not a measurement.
{"series": "Wet etching by two HF, with 3 further water molecules: Si(NH₂)₃ bound to SiH₃ through a bridge", "what_changes": "the bridge", "about": "These values are gathered from the members' own records, and the series may have further members that aren't given here. A pair of members is compared in the methods that have both. The methods disagree on it if two put it in opposite orders, each by more than any stated margin, and it's otherwise too close to tell if one is within that margin. Signs are counted likewise. A percentage is null where the mean size is within the margin. Agreement between methods doesn't show that they're right.", "quantities": [{"quantity": "the free-energy barrier at 25 °C, in kJ/mol, as the largest rise from the separate reactants, their complex or an intermediate", "methods_and_checks": ["Each cluster is a free molecule, whose name gives the bond that breaks after a dash, or as atoms 1 and 2 of its SMILES, and one step's rate isn't a film's etch rate. The functionals' values are def2-TZVPD single points by PySCF 2.15.1, in SMD water unless another continuum is named, on B3LYP-D4's structures, which a learned potential proposed, and with B3LYP-D4's vibrations. Any CCSD(T) is Psi4 1.11's DLPNO, with MP2's correction to the basis limit and ωB97M-V's solvation. The separate reactants are the cluster alone, and the etchant with its waters, each at 1 mol/L but for water, which is pure. Every method's barrier is along the path whose top is the lowest found by ωB97M-V, though it may start from a minimum beside that path, and every method's highest free energy is on that same path, which needn't be the lowest by the other methods. These calculations missed their check against measurements. ωB97M-V's barriers are 13 kJ/mol (17%) off on average for molecules in water, and order 49 of 53 clearly different pairs rightly, but its differences are about as far off as the measured ones are large. Against films' etch rates it's 27 kJ/mol (30%) off for Si, Ge and their compounds, and 44 (54%) too low for metals' oxides. It orders only 24 of 35 clear pairs of films rightly, and wrongly makes nitride faster than silica in dilute HF, and Ge slower than Si in H₂O₂.", "The etchant's parts start together, and the cost of bringing them together from a dilute bath is left out."]}, {"quantity": "the path's highest free energy above the separate reactants at 25 °C, in kJ/mol", "methods_and_checks": ["Each cluster is a free molecule, whose name gives the bond that breaks after a dash, or as atoms 1 and 2 of its SMILES, and one step's rate isn't a film's etch rate. The functionals' values are def2-TZVPD single points by PySCF 2.15.1, in SMD water unless another continuum is named, on B3LYP-D4's structures, which a learned potential proposed, and with B3LYP-D4's vibrations. Any CCSD(T) is Psi4 1.11's DLPNO, with MP2's correction to the basis limit and ωB97M-V's solvation. The separate reactants are the cluster alone, and the etchant with its waters, each at 1 mol/L but for water, which is pure. Every method's barrier is along the path whose top is the lowest found by ωB97M-V, though it may start from a minimum beside that path, and every method's highest free energy is on that same path, which needn't be the lowest by the other methods. These calculations missed their check against measurements. ωB97M-V's barriers are 13 kJ/mol (17%) off on average for molecules in water, and order 49 of 53 clearly different pairs rightly, but its differences are about as far off as the measured ones are large. Against films' etch rates it's 27 kJ/mol (30%) off for Si, Ge and their compounds, and 44 (54%) too low for metals' oxides. It orders only 24 of 35 clear pairs of films rightly, and wrongly makes nitride faster than silica in dilute HF, and Ge slower than Si in H₂O₂.", "The etchant's parts start together, and the cost of bringing them together from a dilute bath is left out."], "members": [{"member": "Si(NH₂)₃–OSiH₃", "ωB97M-V": 3.0, "PBE0-D3(BJ)": 4.0, "r²SCAN-D4": -1.3, "LC-ωPBE-D3(BJ)": 2.2, "ωB97M-V in C-PCM": 9.9}, {"member": "Si(NH₂)₃–NHSiH₃", "PBE0-D3(BJ)": 9.8, "r²SCAN-D4": 5.8, "LC-ωPBE-D3(BJ)": 5.8, "ωB97M-V in C-PCM": 11.4}, {"member": "Si(NH₂)₃–N(SiH₃)₂", "ωB97M-V": -4.2, "PBE0-D3(BJ)": 3.4, "r²SCAN-D4": -2.9, "LC-ωPBE-D3(BJ)": -4.4, "ωB97M-V in C-PCM": 5.3}]}]}